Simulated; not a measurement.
{"property": "how strain changes a point defect's energies", "host": "wurtzite ZnO", "formula": "ZnO", "defect": "Se on a site of O", "symbol": "Se_O", "method": "Plane-wave PAW DFT, in a supercell of 300 sites with one k-point at Γ, Gaussian smearing of 0.01 eV and no symmetry, at 0 K and without vibrations, dispersion or spin–orbit coupling. Each charge starts from its own lowest site, structure and spin, which a search of many sites, rebonded shapes and random moves had found in r²SCAN and HSE06, without strain. HSE06 relaxed the atoms to 0.005 eV/Å without strain, and to 0.01 at each strain of the series. DD-r²SCAN, r²SCAN and HSEsol each moved the atoms again, without strain. Each method has its own lattice and elastic constants, and its cutoff's middle is 510 eV in HSE06, 570 eV in DD-r²SCAN, 570 eV in r²SCAN and 570 eV in HSEsol. DD-r²SCAN is a dielectric-dependent global hybrid on r²SCAN, whose 23.1% of exact exchange is the inverse of r²SCAN's optical permittivity. Each relaxed cell was searched for lower electronic states, with an open shell's net spin held. A strained one starts from the unstrained structure and magnetic order, so another form may come lower under strain. Dipoles come from the stress less the perfect supercell's, averaged over the defect's own symmetry. Charged formation energies have Kumagai and Oba's correction, with r²SCAN's static permittivity and its slope in the strain. Their dipoles take the band edge's own slope, in place of the program's estimated offset.", "known_error": "Against measurements, and as a share of their mean size, HSE06 missed the volumes of 12 dopants in Si, Ge, GaAs and diamond by 20% on average, the pressure shifts of 16 levels in Si, Ge, GaAs and InP by 19%, and the traceless dipoles of 6 defects in Si and diamond by 26%, with every clear sign right. Most of those levels' shifts are largely the band's own. No other host was checked, and so no oxide or nitride.", "definitions": "Strain and stress are positive in tension. The conventional cell's a lies along x and its b in the plane of x and y, and tensors are listed as xx, yy, zz, yz, xz and xy. The elastic dipole is minus the formation energy's slope in the strain, with the atoms' chemical potentials fixed. The relaxation volume is that energy's slope in the pressure, where 1 Å³ is 6.24 meV/GPa. It's the crystal's change of volume at a fixed number of sites. An atom's listed neighbours are only its nearest, and may leave out bonds that are over about a tenth longer. A charged defect's values depend on where its electrons go, and have the Fermi level tied to the valence band's top unless they name the conduction band. Where a strain splits either edge, dipoles and slopes take its mean, while the series takes the highest valence state and the lowest conduction one. Under biaxial strain the crystal is a film on the named plane with a free face, and under uniaxial stress a bar along the named direction with free sides, both by linear elasticity. Slopes are for the printed orientation under each equivalent plane or direction. The series takes at each sign the one that lowers the energy most, as if the defect could turn. Each charge is oriented and turned by itself, so the difference of two charges' printed slopes needn't be a level's. The values hold only for the printed form and its copies under the host's symmetry. Any form on an unlike site or along an unlike bond (basal instead of along c, or the reverse) wasn't strained, though it can lie close in energy and have slopes of the other sign.", "notes": ["r²SCAN has no value for the charge +1, since its spin was shared out differently.", "At a biaxial strain of -1% in HSE06, the charge +1 may have changed its form, as its energy is 29 meV lower than the stresses account for.", "At a uniaxial strain of -1% in HSE06, the charge +1 may have changed its form, as its energy is 15 meV lower than the stresses account for."], "host_crystal": {"space_group": "P6_3mc", "a_b_c_Å": {"HSE06": [3.249, 3.249, 5.221], "DD-r²SCAN": [3.226, 3.226, 5.176], "r²SCAN": [3.236, 3.236, 5.211], "HSEsol": [3.215, 3.215, 5.167]}, "volume_per_atom_Å3": {"HSE06": 11.94, "DD-r²SCAN": 11.66, "r²SCAN": 11.81, "HSEsol": 11.57}, "bulk_modulus_GPa": {"HSE06": 145, "DD-r²SCAN": 158, "r²SCAN": 150, "HSEsol": 158}, "elastic_constants_in_HSE06_GPa": {"C11": 213, "C12": 121, "C13": 105, "C33": 219, "C44": 43, "C66": 46}, "band_gap_eV": {"HSE06": 2.52, "DD-r²SCAN": 3.41, "r²SCAN": 1.26, "HSEsol": 2.48}, "gap_under_pressure_meV_per_GPa": {"HSE06": 16.1, "DD-r²SCAN": 15.4, "r²SCAN": 10.3, "HSEsol": 14.6}, "dipole_to_add_per_unit_charge_for_the_conduction_band_in_HSE06_eV": [1.6, 1.6, 3.6, 0.0, 0.0, 0.0]}, "states": [{"charge": 2, "net_spin_μB": 0, "structure_in_HSE06": {"point_group_within_0.1_Å": "m", "in_words": "One Se has 1 O at 1.89 Å and 4 Zn at 2.39 to 2.65 Å, and lies 0.45 Å from a site of O, which in the perfect crystal has 4 neighbours at a mean 1.98 Å. One Zn lies between the sites, with 3 O at 1.91 to 2.02 Å, 1 O at 2.17 Å and 1 Se at 2.65 Å. A site of Zn, which in the perfect crystal has 4 neighbours at a mean 1.98 Å, is empty, with 1 O at 1.45 Å, 1 Se at 1.70 Å and 2 O at 2.17 Å from its middle. The host's other largest moves are O by 0.88 Å, Zn by 0.57 Å and Zn by 0.56 Å.", "nearest_atoms_Å": ["Zn 0.25 -0.15 -1.16", "Se -0.27 0.15 1.42", "O -1.23 0.71 -0.11", "O 1.78 0.99 -1.03", "O 0.03 -2.04 -1.03", "O 0.07 -0.04 -3.32", "Zn -2.02 1.17 2.68", "Zn 1.85 1.14 2.39", "Zn -0.06 -2.17 2.39", "Zn -1.60 0.92 -3.42"]}, "Bader_charges_and_volumes_in_HSE06": "Se -0.07 e and 22.7 Å³; Zn +1.28 e and 10.3 Å³; the perfect host's O -1.31 e and 13.4 Å³; the perfect host's Zn +1.31 e and 10.4 Å³", "elastic_dipole_eV": {"HSE06": [21.8, 22.7, 16.8, 3.0, -5.1, 0.8], "DD-r²SCAN": [22.9, 23.7, 17.5, 3.0, -5.2, 0.7], "r²SCAN": [21.9, 22.8, 17.5, 2.7, -4.7, 0.8], "HSEsol": [22.4, 23.3, 17.2, 2.9, -5.1, 0.8]}, "relaxation_volume_Å3": {"HSE06": 22.4, "DD-r²SCAN": 21.5, "r²SCAN": 22.1, "HSEsol": 21.2}, "relaxation_volume_with_the_Fermi_level_at_the_conduction_band_Å3": {"HSE06": 27.6, "DD-r²SCAN": 26.5, "r²SCAN": 25.3, "HSEsol": 25.9}, "slopes_of_the_formation_energy": {"meV_per_%_of_biaxial_strain": {"(0 0 1)": {"HSE06": -284, "DD-r²SCAN": -286, "r²SCAN": -270, "HSEsol": -282}}, "meV_per_%_of_strain_under_uniaxial_stress": {"[1 0 0], [0 1 0]": {"HSE06": -74, "DD-r²SCAN": -72, "r²SCAN": -64, "HSEsol": -71}, "[1 1 0]": {"HSE06": -93, "DD-r²SCAN": -91, "r²SCAN": -84, "HSEsol": -90}}}}, {"charge": 1, "net_spin_μB": 1, "structure_in_HSE06": {"point_group_within_0.04_Å": "3m", "in_words": "One Se has 4 Zn at 2.39 to 2.51 Å, and lies on a site of O, which in the perfect crystal has 4 neighbours at a mean 1.98 Å. The host's other largest moves are Zn by 0.57 Å, Zn by 0.40 Å, Zn by 0.40 Å and Zn by 0.39 Å. The largest moments, in μB, are 0.50 on Se.", "nearest_atoms_Å": ["Se 0.00 0.00 0.00", "Zn 1.95 -1.13 0.79", "Zn -1.96 -1.13 0.78", "Zn 0.00 2.26 0.78", "Zn -0.01 0.01 -2.51"]}, "Bader_charges_and_volumes_in_HSE06": "Se -0.55 e and 25.2 Å³", "elastic_dipole_eV": {"HSE06": [17.5, 17.5, 12.4, 0.0, 0.0, 0.0], "DD-r²SCAN": [18.7, 18.7, 13.3, 0.0, 0.0, 0.0], "HSEsol": [17.6, 17.9, 13.5, -0.6, 1.0, 0.3]}, "relaxation_volume_Å3": {"HSE06": 17.4, "DD-r²SCAN": 17.0, "HSEsol": 16.5}, "relaxation_volume_with_the_Fermi_level_at_the_conduction_band_Å3": {"HSE06": 20.0, "DD-r²SCAN": 19.5, "HSEsol": 18.9}, "slopes_of_the_formation_energy": {"meV_per_%_of_biaxial_strain": {"(0 0 1)": {"HSE06": -232, "DD-r²SCAN": -237, "HSEsol": -218}}, "meV_per_%_of_strain_under_uniaxial_stress": {"[1 0 0], [1 1 0], [0 1 0]": {"HSE06": -65, "DD-r²SCAN": -65, "HSEsol": -60}}}}, {"charge": 0, "net_spin_μB": 0, "structure_in_HSE06": {"point_group_within_0.1_Å": "3m", "in_words": "One Se has 4 Zn at 2.33 to 2.35 Å, and lies on a site of O, which in the perfect crystal has 4 neighbours at a mean 1.98 Å. The host's other largest moves are Zn by 0.40 Å, Zn by 0.34 Å, Zn by 0.34 Å and Zn by 0.34 Å.", "nearest_atoms_Å": ["Se 0.00 0.00 0.00", "Zn 1.91 -1.10 0.78", "Zn -1.91 -1.10 0.78", "Zn 0.00 2.20 0.78", "Zn 0.00 0.00 -2.35"]}, "Bader_charges_and_volumes_in_HSE06": "Se -0.89 e and 25.3 Å³", "elastic_dipole_eV": {"HSE06": [14.3, 14.3, 14.6, 0.0, 0.0, 0.0], "DD-r²SCAN": [15.2, 15.2, 15.5, 0.0, 0.0, 0.0], "r²SCAN": [14.3, 14.3, 14.7, 0.0, 0.0, 0.0], "HSEsol": [14.8, 14.8, 15.1, 0.0, 0.0, 0.0]}, "relaxation_volume_Å3": {"HSE06": 15.9, "DD-r²SCAN": 15.5, "r²SCAN": 15.4, "HSEsol": 15.2}, "slopes_of_the_formation_energy": {"meV_per_%_of_biaxial_strain": {"(0 0 1)": {"HSE06": -147, "DD-r²SCAN": -145, "r²SCAN": -137, "HSEsol": -143}}, "meV_per_%_of_strain_under_uniaxial_stress": {"[1 0 0], [1 1 0], [0 1 0]": {"HSE06": -41, "DD-r²SCAN": -40, "r²SCAN": -36, "HSEsol": -39}}}}], "levels": [{"transition": "(+2/+1)", "notes": ["In HSE06 the two levels of the charge +1 are in reverse order, so it's only metastable."], "above_the_valence_band_eV": {"HSE06": 0.37, "DD-r²SCAN": 0.58, "HSEsol": 0.3}, "growth_of_its_distance_from_the_valence_band_meV_per_GPa": {"HSE06": -32, "DD-r²SCAN": -28, "HSEsol": -29}, "growth_of_its_distance_from_the_conduction_band_meV_per_GPa": {"HSE06": 48, "DD-r²SCAN": 44, "HSEsol": 44}}, {"transition": "(+1/0)", "notes": ["In HSE06 the two levels of the charge +1 are in reverse order, so it's only metastable."], "above_the_valence_band_eV": {"HSE06": 0.32, "DD-r²SCAN": 0.69, "HSEsol": 0.28}, "growth_of_its_distance_from_the_valence_band_meV_per_GPa": {"HSE06": -9, "DD-r²SCAN": -9, "HSEsol": -8}, "growth_of_its_distance_from_the_conduction_band_meV_per_GPa": {"HSE06": 25, "DD-r²SCAN": 25, "HSEsol": 23}}], "agreement_of_the_methods": "Each of the defect's volumes and slopes has 3 to 4 methods. Of the 16 that aren't close to zero, they agree on every sign, and their range is a median 8% of the largest size. They agree on the order of the charges' volumes.", "series_in_HSE06": {"hydrostatic_pressure": {"volume_change_%": [-1.5, 0.0, 1.5], "pressure_GPa": [2.25, 0.0, -2.1], "band_gap_eV": [2.559, 2.524, 2.489], "charge_+2": {"change_in_formation_energy_meV": [304, 0, -301], "the_same_at_the_conduction_band_meV": [374, 0, -371], "mean_distance_from_Se_to_its_1_nearest_O_Å": [1.887, 1.888, 1.888]}, "charge_+1": {"change_in_formation_energy_meV": [238, 0, -232], "the_same_at_the_conduction_band_meV": [273, 0, -267], "mean_distance_from_Se_to_its_4_nearest_Zn_Å": [2.409, 2.42, 2.432]}, "charge_0": {"change_in_formation_energy_meV": [219, 0, -213], "mean_distance_from_Se_to_its_4_nearest_Zn_Å": [2.331, 2.34, 2.348]}, "(+2/+1)_above_the_valence_band_eV": [0.307, 0.373, 0.443], "(+1/0)_above_the_valence_band_eV": [0.302, 0.321, 0.34], "notes": ["At -1.5%, 0 and +1.5%, the two levels of the charge +1 are in reverse order, so it isn't stable at any Fermi level there."]}, "biaxial_strain_on_(0 0 1)": {"strain_%": [-2.0, -1.0, 0.0, 1.0, 2.0], "stress_GPa": [-4.88, -2.39, 0.0, 2.27, 4.43], "volume_change_per_unit_strain": 1.04, "band_gap_eV": [2.508, 2.519, 2.524, 2.523, 2.516], "rise_of_the_valence_top_beyond_its_mean_slope_meV": [2, 1, 0, 1, 3], "charge_+2": {"change_in_formation_energy_meV": [542, 278, 0, -288, -584], "the_same_at_the_conduction_band_meV": [510, 268, 0, -290, -600], "mean_distance_from_Se_to_its_1_nearest_O_Å": [1.887, 1.887, 1.888, 1.888, 1.886]}, "charge_+1": {"change_in_formation_energy_meV": [293, 157, 0, -232, -464], "the_same_at_the_conduction_band_meV": [277, 152, 0, -233, -473], "mean_distance_from_Se_to_its_4_nearest_Zn_Å": [2.393, 2.401, 2.42, 2.432, 2.443]}, "charge_0": {"change_in_formation_energy_meV": [288, 146, 0, -148, -298], "mean_distance_from_Se_to_its_4_nearest_Zn_Å": [2.327, 2.333, 2.34, 2.347, 2.356]}, "(+2/+1)_above_the_valence_band_eV": [0.124, 0.253, 0.373, 0.429, 0.492], "(+1/0)_above_the_valence_band_eV": [0.317, 0.309, 0.321, 0.405, 0.488], "notes": ["At 0, +1% and +2%, the two levels of the charge +1 are in reverse order, so it isn't stable at any Fermi level there."]}, "uniaxial_stress_along_[1 0 0]_unless_another_is_named": {"strain_%": [-1.0, 0.0, 1.0], "stress_GPa": [-1.33, 0.0, 1.3], "volume_change_per_unit_strain": 0.29, "band_gap_eV": [2.506, 2.524, 2.507], "rise_of_the_valence_top_beyond_its_mean_slope_meV": [17, 0, 16], "charge_+2": {"direction": ["[1 0 0]", null, "[1 1 0]"], "change_in_formation_energy_meV": [105, 0, -62], "the_same_at_the_conduction_band_meV": [69, 0, -96], "mean_distance_from_Se_to_its_1_nearest_O_Å": [1.888, 1.888, 1.888]}, "charge_+1": {"change_in_formation_energy_meV": [41, 0, -50], "the_same_at_the_conduction_band_meV": [23, 0, -68], "mean_distance_from_Se_to_its_4_nearest_Zn_Å": [2.406, 2.42, 2.423]}, "charge_0": {"change_in_formation_energy_meV": [40, 0, -42], "mean_distance_from_Se_to_its_4_nearest_Zn_Å": [2.338, 2.34, 2.342]}, "(+2/+1)_above_the_valence_band_eV": [0.309, 0.373, 0.384], "(+1/0)_above_the_valence_band_eV": [0.32, 0.321, 0.329], "notes": ["At 0 and +1%, the two levels of the charge +1 are in reverse order, so it isn't stable at any Fermi level there."]}}, "run_times": ["HSE06 relaxation and search for lower states of the perfect supercell, in the DFT code (300 atoms): 42 s on one H200.", "HSE06 relaxation and search for lower states, in the DFT code, 4 runs (300 atoms): 56 to 115 s each on one H100.", "HSE06 relaxations and searches for lower states under strain of the perfect supercell, in the DFT code, 4 runs (300 atoms): 83 to 149 s each on one H200.", "HSE06 relaxations and searches for lower states under strain, in the DFT code, 3 runs (300 atoms): 381 to 543 s each on one H100.", "DD-r²SCAN relaxation and search for lower states of the perfect supercell, in the DFT code (300 atoms): 66 s on one H200.", "DD-r²SCAN relaxation and search for lower states, in the DFT code, 3 runs (300 atoms): 81 to 106 s each on one H100.", "r²SCAN relaxation and search for lower states of the perfect supercell, in the DFT code (300 atoms): 86 s on 32 vCPUs (AMD EPYC).", "r²SCAN relaxation and search for lower states, in the DFT code, 3 runs (300 atoms): 171 to 432 s each on 32 vCPUs (AMD EPYC 9755).", "HSEsol relaxation and search for lower states of the perfect supercell, in the DFT code (300 atoms): 69 s on one H100.", "HSEsol relaxation and search for lower states, in the DFT code, 3 runs (300 atoms): 73 to 136 s each on one H100."]}